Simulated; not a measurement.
{"reaction": "WO2Cl2 + SiH4 → WO2(SiH3)Cl + HCl", "what": "Silylation in the gas: the SiH3 of SiH4 takes the place of Cl on W, and that leaves with its H.", "about": "One reaction of two uncharged molecules in the gas. The first is a precursor for atomic layer or chemical vapour deposition, a fragment of one or the product of its earlier exchanges, and the other a co-reactant, etchant, by-product or radical that it may meet. Such reactions run where doses overlap, and are only analogues of those on a surface. The reaction was listed by rule, so the same pair may react faster in another way, and its molecules may never have been made. Each is taken as a monomer, though some, such as BH3 and many of Al's, dimerise. Formulas show which atoms are joined, and no multiple bonds.", "method": {"program": "PySCF 2.15.1, in Gaussian basis sets with density fitting. Elements beyond Kr have scalar-relativistic core potentials, and lighter ones no relativity.", "search": "The learned potential OrbMol-v2 searched each molecule's shapes, conformers and spins. It sought the path from random guesses with the bonds half made, and by drawing the free molecules together, and followed each saddle down on both sides. Isomers of one complex are taken to interconvert freely.", "structures": "The lowest few forms of each molecule and the lowest path's saddles were relaxed in ωB97X-D3(BJ), in def2-TZVP with def2-SVP on C and H. So were that path's intermediates, and the reactants' complex and the deepest one where the potential binds them by over 34 kJ/mol, in one whole spin. That functional also gave the harmonic vibrations (by finite differences), the dipoles, the Mayer bond orders and the Hirshfeld charges, whose free atoms are spherical, spin-restricted Hartree–Fock ones.", "energies": "Single points on those structures in def2-TZVPD, with no counterpoise correction. ωB97M-V is the main method, and each molecule has the spin that is lowest in it. Open shells are unrestricted, and so is a singlet saddle, pair's complex or molecule with a partly filled d shell, where ωB97X-D3(BJ) finds that lower. Those states were tested for stability only in that functional, from which the others start. The d⁰ molecules of Cr, Ru and Os were tested too, unless a doubt says otherwise, but are taken as open shells only where all four functionals prefer that by 8 kJ/mol or more, since exact exchange favours it. Other singlet molecules are restricted and untested. r²SCAN has no exact exchange, and usually puts barriers too low. Spin–orbit coupling is left out, but for the levels of free O, OH and halogen atoms, which are from separate first-order PBE0 runs in our DFT code.", "CCSD(T)": "On restricted Hartree–Fock orbitals with a frozen core, in def2-TZVPP, plus MP2's change on going to def2-QZVPP. It isn't extrapolated to a complete basis. Transition metals' outer s and p shells, and the d shells of Ga to Br and In to I, are correlated in these valence bases with no counterpoise correction, which overbinds their saddles and complexes (by up to 26 kJ/mol, or 39%, in a few tests in MP2).", "thermal_terms": "Ideal gases at 1 bar, of rigid rotors with unscaled harmonic vibrations, each in one conformer. The entropy of modes under about 100 cm⁻¹ is damped by Grimme's formula. All the methods share these terms.", "rates": "Transition-state theory from the free reactants over each saddle, with Eckart's tunnelling. That is in series with their meeting, as hard spheres 5 Å across, and with the products' parting, by detailed balance with such a meeting (or for a single product, with its falling apart at kT/h). They're forward rates, in the limit of high pressure, with any complex in a steady state. An error of 10 kJ/mol changes one eightfold at 300 °C. The shared entropies' error can be tenfold too, and isn't in the spread."}, "known_errors": ["Against measurements on small molecules, ωB97M-V missed three of our five marks. Its reaction enthalpies are off by 7 kJ/mol on average (8%) in 27 cases with no transition metal, which passed, and by 20 (24%) in 14 with one, which missed. Its 16 rates of abstraction are off threefold on average, which passed. Its 12 other rates are off twentyfold, and their changes between like cases by 106%, which missed. The worst are its only two of transition metals: Ti(NMe2)4 with NH3 is ten million times too slow, for no known reason, and Fe(CO)4 with H2, which changes spin, 20,000 times too fast. Its 20 activation energies are off by 7 kJ/mol (42%), which missed. In that order CCSD(T), which lacks that Ti case, is off by 6%, 16%, elevenfold, eightfold and 21%. Four more cases have no calculated rate. Nearly all the rates are of silanes and germanes, and none is of Mo, W, Ru, Rh or Ir, nor of an exchange between centres, a silylation, an addition to an oxo or a transfer of O.", "In 47 random cases with a rate, most of them small, a separate search from other random starts gave one over ten times higher in 1 (2%), by 300,000 times, and over ten times lower in 2.", "DFT refines only the potential's lowest saddle for a stage, unless that fails. "], "molecules": {"WO2Cl2": {"spin": "singlet", "reacting_bonds": ["W–Cl 2.25 Å, order 1.09"], "charges_e": ["W +0.78"], "dipole_D": 1.84, "symmetry_number": 2}, "SiH4": {"spin": "singlet", "reacting_bonds": ["H–Si 1.48 Å, order 0.96"], "dipole_D": 0.0, "symmetry_number": 12}, "WO2(SiH3)Cl": {"spin": "singlet", "reacting_bonds": ["W–Si 2.56 Å, order 0.95"], "charges_e": ["W +0.68"], "dipole_D": 2.25, "symmetry_number": 1}, "HCl": {"spin": "singlet", "reacting_bonds": ["H–Cl 1.28 Å, order 0.99"], "dipole_D": 1.26, "symmetry_number": 1}}, "reaction_enthalpy_at_298_K_kJ_mol": {"ωB97M-V": 113.1, "PW6B95-D3(BJ)": 114.9, "PBE0-D3(BJ)": 109.8, "r²SCAN-D4": 124.4, "CCSD(T)": 112.9, "range": "14.6 kJ/mol, 13% of their mean size", "signs": "agree"}, "of_which_zero_point_kJ_mol": -3.3, "reaction_entropy_at_298_K_J_mol_K": 18.3, "ωB97M-V_reaction_free_energy_at_1_bar_kJ_mol": {"100 °C": 106.5, "200 °C": 104.7, "300 °C": 102.8, "400 °C": 100.9}, "paths": [{"whole_spin": "singlet", "tries": 192, "path": "The lowest found. A lower one may exist.", "stages": [{"saddle_between": "the reactants' complex and the products' complex, by descents in DFT", "imaginary_mode_cm-1": "618i", "enthalpy_over_the_free_reactants_at_298_K_kJ_mol": {"ωB97M-V": 172.3, "PW6B95-D3(BJ)": 163.9, "PBE0-D3(BJ)": 149.3, "r²SCAN-D4": 155.8, "CCSD(T)": 167.8, "range": "23.0 kJ/mol, 14% of their mean size", "signs": "agree"}, "of_which_zero_point_kJ_mol": -2.6, "entropy_at_298_K_J_mol_K": -132.6, "parting": ["W–Cl 2.61 Å, order 0.49", "H–Si 1.96 Å, order 0.24"], "forming": ["W–Si 2.68 Å, order 0.67", "H–Cl 1.46 Å, order 0.54"], "other_bonds_between_the_two": ["W–H 2.06 Å, order 0.17"], "charge_on_the_first_reactants_atoms_e": -0.13, "structure_Å": "W 0.00 0.00 0.00; Cl -1.85 0.87 1.05; Cl -1.63 0.02 -2.04; O 1.14 1.21 -0.29; O 0.66 -1.06 1.15; Si 1.13 -1.89 -1.52; H -0.38 -0.71 -1.90; H 0.59 -3.17 -1.02; H 2.54 -1.66 -1.13; H 1.00 -1.85 -3.00"}]}], "rates": {"°C": [100, 200, 300, 400], "log10_rate_constant_cm3_per_molecule_and_s": {"ωB97M-V": [-37.4, -32.1, -28.7, -26.2], "PW6B95-D3(BJ)": [-36.2, -31.2, -27.9, -25.5], "PBE0-D3(BJ)": [-34.2, -29.6, -26.6, -24.4], "r²SCAN-D4": [-35.1, -30.3, -27.2, -24.9], "CCSD(T)": [-36.7, -31.6, -28.3, -25.8], "range": [3.2, 2.5, 2.1, 1.8]}, "ωB97M-V_log10_chance_per_collision": [-28.0, -22.8, -19.4, -16.9], "ωB97M-V_limited_at_300_°C_by": "a saddle", "ωB97M-V_tunnelling_factor_at_the_highest_saddle": [1.3, 1.2, 1.1, 1.1]}, "run_times": ["search over shapes, conformers and spins, with the learned potential OrbMol-v2, 4 runs (2 to 8 atoms): 10 to 26 s each on 4 vCPUs (AMD EPYC, Intel Xeon).", "ωB97X-D3(BJ) relaxations and vibrations, and single points in four functionals, in PySCF, 2 runs (5 to 8 atoms): 180 to 397 s each on 8 vCPUs (AMD EPYC).", "ωB97X-D3(BJ) relaxations and vibrations, and single points in four functionals, in PySCF, 2 runs (2 to 5 atoms): 8 to 24 s each on 4 vCPUs (AMD EPYC).", "search for a reaction's path, with the learned potential OrbMol-v2, 2 runs (10 atoms): 256 to 380 s each on 16 vCPUs (AMD EPYC).", "ωB97X-D3(BJ) saddle search and vibrations, and single points in four functionals, in PySCF (10 atoms): 1,300 s on 8 vCPUs (AMD EPYC).", "CCSD(T) in a triple-zeta basis, and MP2 in that and a quadruple-zeta one, in PySCF (10 atoms): 843 s on 16 vCPUs (AMD EPYC).", "CCSD(T) in a triple-zeta basis, and MP2 in that and a quadruple-zeta one, in PySCF, 2 runs (5 to 8 atoms): 248 to 603 s each on 8 vCPUs (AMD EPYC).", "CCSD(T) in a triple-zeta basis, and MP2 in that and a quadruple-zeta one, in PySCF, 2 runs (2 to 5 atoms): 4 to 38 s each on 4 vCPUs (AMD EPYC)."]}